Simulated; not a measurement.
{"property": "how strain changes a point defect's energies", "host": "monoclinic ZrO2", "formula": "ZrO2", "defect": "Cl on a site of O paired with Sr on a site of Zr", "symbol": "Cl_O–Sr_Zr", "method": "Plane-wave PAW DFT, in a supercell of 144 sites with one k-point away from Γ, Gaussian smearing of 0.01 eV and no symmetry, at 0 K and without vibrations, dispersion or spin–orbit coupling. Each charge starts from its own lowest site, structure and spin, which a search of many sites, rebonded shapes and random moves had found in r²SCAN and HSE06, without strain and with an older build. HSE06 relaxed the atoms to 0.005 eV/Å without strain, and to 0.01 at each strain of the series. DD-r²SCAN and r²SCAN each moved the atoms again, without strain. Each method has its own lattice and elastic constants, and its cutoff's middle is 510 eV in HSE06, 570 eV in DD-r²SCAN and 570 eV in r²SCAN. DD-r²SCAN is a dielectric-dependent global hybrid on r²SCAN, whose 20.6% of exact exchange is the inverse of r²SCAN's optical permittivity. Each relaxed cell was searched for lower electronic states, with an open shell's net spin held. A strained one starts from the unstrained structure and magnetic order, so another form may come lower under strain. Dipoles come from the stress less the perfect supercell's, averaged over the defect's own symmetry. Charged formation energies have Kumagai and Oba's correction, with r²SCAN's static permittivity and its slope in the strain. Their dipoles take the band edge's own slope, in place of the program's estimated offset.", "known_error": "Against measurements, and as a share of their mean size, HSE06 missed the volumes of 12 dopants in Si, Ge, GaAs and diamond by 20% on average, the pressure shifts of 16 levels in Si, Ge, GaAs and InP by 19%, and the traceless dipoles of 6 defects in Si and diamond by 26%, with every clear sign right. Most of those levels' shifts are largely the band's own. No other host was checked, and so no oxide or nitride.", "definitions": "Strain and stress are positive in tension. The conventional cell's a lies along x and its b in the plane of x and y, and tensors are listed as xx, yy, zz, yz, xz and xy. The elastic dipole is minus the formation energy's slope in the strain, with the atoms' chemical potentials fixed. The relaxation volume is that energy's slope in the pressure, where 1 Å³ is 6.24 meV/GPa. It's the crystal's change of volume at a fixed number of sites. An atom's listed neighbours are only its nearest, and may leave out bonds that are over about a tenth longer. A charged defect's values depend on where its electrons go, and have the Fermi level tied to the valence band's top unless they name the conduction band. Where a strain splits either edge, dipoles and slopes take its mean, while the series takes the highest valence state and the lowest conduction one. Under biaxial strain the crystal is a film on the named plane with a free face, and under uniaxial stress a bar along the named direction with free sides, both by linear elasticity. The values hold only for the printed form and its copies under the host's symmetry. Any form on an unlike site or along an unlike bond wasn't strained, though it can lie close in energy and have slopes of the other sign.", "notes": ["By the search it can also take the charge +1, +3 and +4, at which it wasn't strained.", "All the methods share a supercell and k-point that needn't have the host's symmetry. Where an unpaired electron has nearly equal orbitals to choose from, that can pick one or turn the dipole.", "In HSE06 the charge -2 has a carrier that is only weakly bound, and spreads over many atoms. Its dipole's shape and axis may follow the supercell and its k-point, so those, its slopes and its series away from pure pressure are unreliable in every method."], "host_crystal": {"space_group": "P2_1/c", "a_b_c_Å": {"HSE06": [5.15, 5.197, 5.323], "DD-r²SCAN": [5.135, 5.199, 5.305], "r²SCAN": [5.153, 5.225, 5.33]}, "β_in_HSE06_degrees": 99.6, "volume_per_atom_Å3": {"HSE06": 11.71, "DD-r²SCAN": 11.65, "r²SCAN": 11.8}, "bulk_modulus_GPa": {"HSE06": 203, "DD-r²SCAN": 185, "r²SCAN": 176}, "elastic_constants_in_HSE06_GPa": {"C11": 344, "C12": 177, "C13": 107, "C15": 45, "C22": 393, "C23": 170, "C25": -6, "C33": 293, "C35": 1, "C44": 87, "C46": -10, "C55": 92, "C66": 130}, "band_gap_eV": {"HSE06": 5.3, "DD-r²SCAN": 6.02, "r²SCAN": 4.15}, "gap_under_pressure_meV_per_GPa": {"HSE06": -3.6, "DD-r²SCAN": 1.9, "r²SCAN": 0.8}, "dipole_to_add_per_unit_charge_for_the_conduction_band_in_HSE06_eV": [0.1, 3.7, -3.5, 0.0, -2.1, 0.0]}, "states": [{"charge": -1, "net_spin_μB": 0, "structure_in_HSE06": {"point_group_within_0.1_Å": "1", "in_words": "One Sr has 6 O at 2.28 to 2.51 Å and 1 Cl at 2.73 Å, and lies 0.15 Å from a site of Zr, which in the perfect crystal has 7 neighbours at a mean 2.15 Å. One Cl has 2 Zr at 2.44 to 2.47 Å, 7 O at 2.59 to 2.98 Å, 1 Sr at 2.73 Å and 1 Zr at 3.03 Å, and lies 0.85 Å from a site of O, which in the perfect crystal has 3 neighbours at a mean 2.08 Å. The host's other largest moves are O by 0.43 Å, Zr by 0.38 Å, O by 0.33 Å and Zr by 0.33 Å.", "nearest_atoms_Å": ["Sr 0.24 -0.17 1.34", "Cl -0.25 0.20 -1.32", "O -0.96 1.65 2.00", "O 1.07 -1.71 2.84", "O -1.76 -1.21 0.85", "O 1.52 -1.76 0.00", "O 1.49 1.07 3.03", "Zr 0.93 2.33 -1.46", "Zr -2.54 -0.66 -0.95", "O 1.94 1.22 0.14", "O -1.19 -2.19 -1.60", "O 0.15 1.70 -3.50", "O 1.82 -1.52 -2.60", "O 2.36 1.02 -2.42", "O -2.91 0.93 -2.35", "Zr 1.16 -0.02 -3.99"]}, "Bader_charges_and_volumes_in_HSE06": "Sr +1.58 e and 14.3 Å³; Cl -0.71 e and 19.3 Å³; the perfect host's O -1.36 e and 12.7 Å³; the perfect host's Zr +2.73 e and 9.8 Å³", "elastic_dipole_eV": {"HSE06": [28.3, 34.3, 10.6, -0.8, 3.2, 7.3], "DD-r²SCAN": [28.3, 34.0, 10.2, -0.7, 3.7, 7.4], "r²SCAN": [27.1, 32.4, 9.9, -0.6, 3.7, 7.2]}, "relaxation_volume_Å3": {"HSE06": 15.9, "DD-r²SCAN": 14.7, "r²SCAN": 15.2}, "relaxation_volume_with_the_Fermi_level_at_the_conduction_band_Å3": {"HSE06": 16.5, "DD-r²SCAN": 14.4, "r²SCAN": 15.1}, "slopes_of_the_formation_energy": {"meV_per_%_of_biaxial_strain": {"(0 0 1)": {"HSE06": -513, "DD-r²SCAN": -507, "r²SCAN": -482}}, "meV_per_%_of_strain_under_uniaxial_stress": {"[1 0 0]": {"HSE06": -116, "DD-r²SCAN": -109, "r²SCAN": -108}}}}, {"charge": -2, "net_spin_μB": 1, "structure_in_HSE06": {"point_group_within_0.04_Å": "1", "in_words": "One Sr has 6 O at 2.27 to 2.50 Å and 1 Cl at 2.73 Å, and lies 0.15 Å from a site of Zr, which in the perfect crystal has 7 neighbours at a mean 2.15 Å. One Cl has 2 Zr at 2.44 to 2.49 Å, 2 O at 2.59 to 2.68 Å, 1 Sr at 2.73 Å, 4 O at 2.85 to 3.00 Å and 1 Zr at 3.03 Å, and lies 0.86 Å from a site of O, which in the perfect crystal has 3 neighbours at a mean 2.08 Å. The host's other largest moves are Zr by 0.43 Å, O by 0.42 Å, O by 0.40 Å and O by 0.34 Å. The largest moments, in μB, are 0.41 on Zr.", "nearest_atoms_Å": ["Sr 0.25 0.17 1.35", "Cl -0.26 -0.20 -1.32", "O -0.94 -1.66 2.01", "O 1.09 1.69 2.85", "O -1.73 1.25 0.87", "O 1.54 1.76 0.01", "O 1.51 -1.07 3.03", "Zr 0.94 -2.33 -1.44", "Zr -2.54 0.72 -0.91", "O 1.96 -1.22 0.15", "O -1.12 2.22 -1.62", "O 0.16 -1.71 -3.49", "O -2.90 -0.95 -2.36", "O 1.86 1.51 -2.59", "Zr 1.18 0.01 -3.98", "O -4.14 1.67 0.14"]}, "Bader_charges_and_volumes_in_HSE06": "Sr +1.58 e and 14.3 Å³; Cl -0.72 e and 19.4 Å³", "elastic_dipole_eV": {"HSE06": [31.9, 35.1, 11.8, 0.5, 1.3, -4.4], "DD-r²SCAN": [32.9, 34.7, 13.5, 0.4, 1.5, -4.3], "r²SCAN": [31.3, 33.1, 12.3, 0.3, 1.7, -4.6]}, "relaxation_volume_Å3": {"HSE06": 17.9, "DD-r²SCAN": 18.6, "r²SCAN": 18.6}, "relaxation_volume_with_the_Fermi_level_at_the_conduction_band_Å3": {"HSE06": 19.0, "DD-r²SCAN": 18.0, "r²SCAN": 18.3}, "slopes_of_the_formation_energy": {"meV_per_%_of_biaxial_strain": {"(0 0 1)": {"HSE06": -554, "DD-r²SCAN": -535, "r²SCAN": -514}}, "meV_per_%_of_strain_under_uniaxial_stress": {"[1 0 0]": {"HSE06": -157, "DD-r²SCAN": -163, "r²SCAN": -156}}}}], "levels": [{"transition": "(-1/-2)", "notes": ["In r²SCAN it lies outside the gap."], "above_the_valence_band_eV": {"HSE06": 5.07, "DD-r²SCAN": 5.52, "r²SCAN": 4.24}, "growth_of_its_distance_from_the_valence_band_meV_per_GPa": {"HSE06": 12, "DD-r²SCAN": 24, "r²SCAN": 21}, "growth_of_its_distance_from_the_conduction_band_meV_per_GPa": {"HSE06": -16, "DD-r²SCAN": -22, "r²SCAN": -20}}], "agreement_of_the_methods": "Each of the defect's volumes and slopes has 3 methods. Of the 10 that aren't close to zero, they agree on every sign, and their range is a median 7% of the largest size. They agree on the order of the charges' volumes.", "series_in_HSE06": {"hydrostatic_pressure": {"volume_change_%": [-1.5, 0.0, 1.5], "pressure_GPa": [2.91, 0.0, -3.05], "band_gap_eV": [5.294, 5.296, 5.311], "charge_-1": {"change_in_formation_energy_meV": [291, 0, -316], "mean_distance_from_Sr_to_its_6_nearest_O_Å": [2.365, 2.38, 2.397], "mean_distance_from_Cl_to_its_2_nearest_Zr_Å": [2.451, 2.456, 2.46]}, "charge_-2": {"change_in_formation_energy_meV": [341, 0, -347], "mean_distance_from_Sr_to_its_6_nearest_O_Å": [2.366, 2.38, 2.397], "mean_distance_from_Cl_to_its_2_nearest_Zr_Å": [2.46, 2.466, 2.471]}, "(-1/-2)_above_the_valence_band_eV": [5.124, 5.074, 5.042]}, "biaxial_strain_on_(0 0 1)": {"strain_%": [-2.0, -1.0, 0.0, 1.0, 2.0], "stress_GPa": [-8.19, -4.09, 0.0, 3.97, 7.74], "volume_change_per_unit_strain": 1.05, "band_gap_eV": [5.553, 5.396, 5.296, 5.226, 5.17], "rise_of_the_valence_top_beyond_its_mean_slope_meV": [-42, -12, 0, -10, -36], "charge_-1": {"change_in_formation_energy_meV": [1126, 537, 0, -498, -967], "mean_distance_from_Sr_to_its_6_nearest_O_Å": [2.355, 2.367, 2.38, 2.394, 2.409], "mean_distance_from_Cl_to_its_2_nearest_Zr_Å": [2.416, 2.435, 2.456, 2.476, 2.498]}, "charge_-2": {"change_in_formation_energy_meV": [1237, 586, 0, -532, -1027], "mean_distance_from_Sr_to_its_6_nearest_O_Å": [2.357, 2.368, 2.38, 2.394, 2.409], "mean_distance_from_Cl_to_its_2_nearest_Zr_Å": [2.427, 2.446, 2.466, 2.485, 2.504]}, "(-1/-2)_above_the_valence_band_eV": [5.184, 5.123, 5.074, 5.039, 5.013]}, "uniaxial_stress_along_[1 0 0]": {"strain_%": [-1.0, 0.0, 1.0], "stress_GPa": [-2.3, 0.0, 2.43], "volume_change_per_unit_strain": 0.47, "band_gap_eV": [5.296, 5.296, 5.285], "charge_-1": {"change_in_formation_energy_meV": [109, 0, -122], "mean_distance_from_Sr_to_its_6_nearest_O_Å": [2.376, 2.38, 2.385], "mean_distance_from_Cl_to_its_2_nearest_Zr_Å": [2.452, 2.456, 2.46]}, "charge_-2": {"change_in_formation_energy_meV": [152, 0, -163], "mean_distance_from_Sr_to_its_6_nearest_O_Å": [2.376, 2.38, 2.385], "mean_distance_from_Cl_to_its_2_nearest_Zr_Å": [2.463, 2.466, 2.47]}, "(-1/-2)_above_the_valence_band_eV": [5.116, 5.074, 5.033]}}, "run_times": ["HSE06 relaxation and search for lower states of the perfect supercell, in the DFT code (144 atoms): 37 s on one H200.", "HSE06 relaxation and search for lower states, in the DFT code, 2 runs (144 atoms): 38 to 41 s each on one H100.", "HSE06 relaxations and searches for lower states under strain of the perfect supercell, in the DFT code, 2 runs (144 atoms): 54 to 107 s each on one H100.", "HSE06 relaxations and searches for lower states under strain of the perfect supercell, in the DFT code (144 atoms): 51 s on one H200.", "HSE06 relaxations and searches for lower states under strain, in the DFT code, 2 runs (144 atoms): 234 to 253 s each on one H100.", "DD-r²SCAN relaxation and search for lower states of the perfect supercell, in the DFT code (144 atoms): 49 s on one H200.", "DD-r²SCAN relaxation and search for lower states, in the DFT code, 2 runs (144 atoms): 54 to 60 s each on one H100.", "r²SCAN relaxation and search for lower states of the perfect supercell, in the DFT code (144 atoms): 147 s on 8 vCPUs (AMD EPYC).", "r²SCAN relaxation and search for lower states, in the DFT code, 2 runs (144 atoms): 241 to 428 s each on 8 vCPUs (AMD EPYC 9755)."]}